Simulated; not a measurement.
{"subject": "Diffusion of Mo's own atoms along the Σ11 (113)[1-10] symmetric tilt boundary of Mo (bcc)", "series": ["Solutes and the host's own atoms diffusing along the Σ11 (113)[1-10] symmetric tilt boundary of Mo (bcc), in which the moving element changes", "Diffusion of the host's own atoms along grain boundaries of Mo (bcc), in which the boundary changes", "Diffusion of the host's own atoms along the Σ11 (113)[1-10] symmetric tilt boundary of metals, in which the host changes"], "method": "Plane-wave PAW r²SCAN, at a cutoff of 450 eV, with no spin–orbit coupling, zero-point energy, tunnelling or entropy. The periodic cell has 168 sites and one defect, 10.0 Å from its images. Its size is fixed, as are the atoms at its second boundary, 13.6 Å away. The perfect crystal's cell has 128 sites, and meshes that are about as dense. A learned potential proposed the defect's forms and the hops between them, some of several atoms at once, within about 4.5 Å of the boundary. An optimiser of ours then relaxed on r²SCAN's forces the forms that might be lowest, and the forms and saddles of the lowest routes, aiming at 0.03 eV/Å, on 4 k-points and with a Gaussian smearing of 0.25 eV. Those runs had no spin. Each relaxed hop was traced from end to end, in steps that move no atom by more than about 1 Å, so a short one may have no points but its ends and its top. No frequencies were calculated. Each energy is a single point on 22 k-points, with a search for lower electronic states, extrapolated from a smearing of 0.15 eV. There the program solves a few k-points and interpolates to the rest, and the search's trials take a coarser mesh. The other methods are such single points on r²SCAN's deciding structures, on 22 k-points, scaled to their own volume of Mo: PBEsol (300 eV, lengths × 0.9932) and RPBE (300 eV, lengths × 1.008). Lengths, charges and moments are r²SCAN's. A route is a chain of hops that carries the defect on without end, at least partly along the named direction, and its migration barrier is its highest point over that defect's lowest form. An activation energy adds the cost of forming that defect, with the host's atoms taken from or given to the perfect crystal.", "known_errors": "In random cases without a gap, a second search, twice as hard and on another potential, changed the easiest direction's value by 0.03 eV on average (2% of the mean value), and by over 0.1 eV in 4 of 32, and the other direction's by 0.02 eV on average (1% of the mean value), and by over 0.1 eV in 3 of 32. In tests, mostly of metals' grain boundaries, a new search in a cell of about twice the area changed the easiest direction's value by 0.15 eV on average (8% of the mean value), and by over 0.1 eV in 7 of 12, and the other direction's by 0.13 eV on average (6% of the mean value), and by over 0.1 eV in 3 of 11. One ordered boundary or interface at 0 K isn't a real one, which is more disordered and has many routes.", "lab_check": "This sort missed its lab check, of activation energies in metals. Differences between guests in one metal were off by 0.41 eV, or 148% of their measured size. Differences between metals' self-diffusion were off by 0.50 eV, or 54% of their measured size. Most guests' measurements are of the triple product, which includes segregation, and were compared with the route's top over the guest in the perfect crystal. The median of three of our higher-energy boundaries stood for a polycrystal. Each was taken in its easiest direction, though a real polycrystal needs the harder ones too.", "clean_boundary": {"method": "r²SCAN", "crystal": "bcc", "sigma": 11, "disorientation_deg": 50.48, "energy_J_m2": 2.032, "excess_volume_A": 0.28, "work_of_separation_J_m2": 4.6, "roomiest_hole_radius_A": 2.22, "roomiest_hole_radius_in_the_bulk_A": 1.76, "repeat_in_coincidence_cells": 1, "found_by": "A search of 5,109 trials on interatomic potentials, ranked by the learned PET-MAD, varied the grains' slide, the boundary's number of atoms and its repeat, at the crystal's composition. r²SCAN relaxed the lowest candidates, and this is the lowest of those that ended soundly, or the simplest that ties with it."}, "in_the_perfect_crystal": [{"defect": "the Mo vacancy", "searched": {"PET-MAD": {"starts": 5, "forms": 1, "paths": 2}, "r²SCAN": {"forms": 1, "paths": 1}}, "forms": [{"form": "A", "emptiest_Mo_site_before_it_was_emptied": {"neighbours_A": {"Mo": [2.73, 2.73, 2.73, 2.73, 2.73, 2.73, 2.73, 2.73, 3.15, 3.15, 3.15, 3.15, 3.15, 3.15]}, "next_atom_beyond_those_A": 4.46, "Voronoi_volume_A3": 15.6}, "nearest_atom_to_that_site_now_A": 2.71, "over_the_lowest_form_eV": {"r²SCAN": 0.0}}], "formation_energy_eV": {"r²SCAN": 3.06, "PBEsol": 2.98, "RPBE": 2.76}, "main_hops": [{"hop": 1, "between_forms": ["A", "A"], "atoms_that_move_A": [["Mo", 2.7]], "Mo_at_the_top": {"neighbours_A": {"Mo": [2.65, 2.65, 2.66, 2.68, 2.68, 2.69]}, "next_atom_beyond_those_A": 3.27, "Voronoi_volume_A3": 19.3, "Bader_charge_e": 0.13}, "top_over_its_two_ends_eV": {"r²SCAN": [1.35, 1.35]}, "top_over_the_lowest_form_eV": {"r²SCAN": 1.35}}], "lowest_route_in_any_direction": {"hops_in_a_repeat": 1, "repeat_A": 2.74, "highest_hop": 1, "migration_barrier_eV": {"r²SCAN": 1.35, "PBEsol": 1.24, "RPBE": 1.19}}}, {"defect": "the Mo interstitial", "searched": {"PET-MAD": {"starts": 39, "forms": 3, "paths": 282}, "r²SCAN": {"forms": 3, "paths": 6, "further_tops_looked_at": 29}}, "forms": [{"form": "A", "Mo_atom_farthest_off_a_site": {"neighbours_A": {"Mo": [2.22, 2.28, 2.49, 2.63, 2.63, 2.77, 2.78]}, "next_atom_beyond_those_A": 3.04, "Voronoi_volume_A3": 13.9, "from_the_nearest_Mo_site_A": 1.11, "Bader_charge_e": -0.23}, "host_atoms_well_off_their_sites": 2, "over_the_lowest_form_eV": {"r²SCAN": 0.0}}, {"form": "B", "Mo_atom_farthest_off_a_site": {"neighbours_A": {"Mo": [2.22, 2.28, 2.49, 2.63, 2.63, 2.77, 2.77]}, "next_atom_beyond_those_A": 3.03, "Voronoi_volume_A3": 13.9, "from_the_nearest_Mo_site_A": 1.11, "Bader_charge_e": -0.23}, "host_atoms_well_off_their_sites": 2, "over_the_lowest_form_eV": {"r²SCAN": 0.0}}], "formation_energy_eV": {"r²SCAN": 7.97, "PBEsol": 7.82, "RPBE": 7.41}, "main_hops": [{"hop": 1, "between_forms": ["A", "B"], "atoms_that_move_A": [["Mo", 0.72]], "Mo_at_the_top": {"neighbours_A": {"Mo": [2.25, 2.25, 2.54, 2.54, 2.7, 2.7, 2.85, 2.86]}, "next_atom_beyond_those_A": 3.25, "Voronoi_volume_A3": 13.9, "Bader_charge_e": -0.26}, "top_over_its_two_ends_eV": {"r²SCAN": [0.07, 0.07]}, "top_over_the_lowest_form_eV": {"r²SCAN": 0.07}}], "lowest_route_in_any_direction": {"hops_in_a_repeat": 2, "repeat_A": 5.46, "highest_hop": 1, "migration_barrier_eV": {"r²SCAN": 0.07, "PBEsol": 0.05, "RPBE": 0.06}}}], "at_the_boundary": [{"defect": "the Mo vacancy", "searched": {"PET-MAD": {"starts": 50, "forms": 28, "paths": 130}, "r²SCAN": {"forms": 6, "paths": 5, "further_tops_looked_at": 10}}, "forms": [{"form": "A", "emptiest_Mo_site_before_it_was_emptied": {"height_A": 0.16, "neighbours_A": {"Mo": [2.47, 2.52, 2.69, 2.69, 2.69, 2.69, 2.78, 2.97, 2.98, 2.98, 2.98]}, "next_atom_beyond_those_A": 4.09, "Voronoi_volume_A3": 15.1}, "nearest_atom_to_that_site_now_A": 1.92, "over_the_lowest_form_eV": {"r²SCAN": 0.0}}, {"form": "B", "emptiest_Mo_site_before_it_was_emptied": {"height_A": 2.29, "neighbours_A": {"Mo": [2.52, 2.62, 2.66, 2.72, 2.72, 2.84, 2.98, 2.98, 3.07, 3.07, 3.13, 3.16, 3.16]}, "next_atom_beyond_those_A": 4.26, "Voronoi_volume_A3": 16.0}, "nearest_atom_to_that_site_now_A": 1.53, "host_atoms_well_off_their_sites": 2, "over_the_lowest_form_eV": {"r²SCAN": 0.07}}, {"form": "C", "emptiest_Mo_site_before_it_was_emptied": {"height_A": 1.97, "neighbours_A": {"Mo": [2.47, 2.57, 2.68, 2.71, 2.71, 2.84, 3.03, 3.03, 3.11]}, "next_atom_beyond_those_A": 3.16, "Voronoi_volume_A3": 16.6}, "nearest_atom_to_that_site_now_A": 1.39, "host_atoms_well_off_their_sites": 1, "over_the_lowest_form_eV": {"r²SCAN": 0.09}}, {"form": "D", "emptiest_Mo_site_before_it_was_emptied": {"height_A": 1.46, "neighbours_A": {"Mo": [2.58, 2.58, 2.67, 2.67, 2.69, 2.69, 2.72, 2.91, 3.02, 3.16, 3.16, 3.27, 3.27]}, "next_atom_beyond_those_A": 3.91, "Voronoi_volume_A3": 15.4}, "nearest_atom_to_that_site_now_A": 2.43, "over_the_lowest_form_eV": {"r²SCAN": 0.35}}, {"form": "E", "emptiest_Mo_site_before_it_was_emptied": {"height_A": 1.46, "neighbours_A": {"Mo": [2.58, 2.58, 2.67, 2.67, 2.69, 2.69, 2.72, 2.91, 3.02, 3.16, 3.16, 3.27, 3.27]}, "next_atom_beyond_those_A": 3.91, "Voronoi_volume_A3": 15.4}, "nearest_atom_to_that_site_now_A": 2.43, "over_the_lowest_form_eV": {"r²SCAN": 0.38}}], "formation_energy_eV": {"r²SCAN": 1.33, "PBEsol": 1.33, "RPBE": 1.26}, "main_hops": [{"hop": 1, "between_forms": ["E", "D"], "atoms_that_move_A": [["Mo", 0.48]], "Mo_at_the_top": {"height_A": 0.06, "neighbours_A": {"Mo": [2.65, 2.87, 2.88, 2.94, 3.01, 3.03, 3.07, 3.08, 3.17, 3.23, 3.24, 3.33, 3.4, 3.41, 3.48, 3.48]}, "next_atom_beyond_those_A": 3.94, "Voronoi_volume_A3": 19.6, "Bader_charge_e": 0.24}, "top": "Its higher end, as no barrier was found between the two.", "top_over_its_two_ends_eV": {"r²SCAN": [0.0, 0.03]}, "top_over_the_lowest_form_eV": {"r²SCAN": 0.38}}, {"hop": 2, "between_forms": ["B", "A"], "atoms_that_move_A": [["Mo", 2.02], ["Mo", 1.47], ["Mo", 1.43]], "Mo_at_the_top": {"height_A": 0.59, "neighbours_A": {"Mo": [2.58, 2.66, 2.66, 2.72, 2.81, 2.9, 2.9, 2.94, 2.94, 3.01, 3.32]}, "next_atom_beyond_those_A": 3.68, "Voronoi_volume_A3": 17.2, "Bader_charge_e": 0.0}, "top_over_its_two_ends_eV": {"r²SCAN": [0.79, 0.86]}, "top_over_the_lowest_form_eV": {"r²SCAN": 0.86}}, {"hop": 3, "between_forms": ["B", "E"], "atoms_that_move_A": [["Mo", 1.55], ["Mo", 1.3]], "Mo_at_the_top": {"height_A": 1.66, "neighbours_A": {"Mo": [2.5, 2.5]}, "next_atom_beyond_those_A": 2.9, "Voronoi_volume_A3": 18.4, "Bader_charge_e": 0.09}, "top_over_its_two_ends_eV": {"r²SCAN": [1.08, 0.78]}, "top_over_the_lowest_form_eV": {"r²SCAN": 1.16}}, {"hop": 4, "between_forms": ["A", "D"], "atoms_that_move_A": [["Mo", 2.37]], "Mo_at_the_top": {"height_A": 0.82, "neighbours_A": {"Mo": [2.36, 2.48, 2.55, 2.69, 2.82, 2.93]}, "next_atom_beyond_those_A": 3.05, "Voronoi_volume_A3": 17.4, "Bader_charge_e": -0.11}, "top_over_its_two_ends_eV": {"r²SCAN": [1.16, 0.81]}, "top_over_the_lowest_form_eV": {"r²SCAN": 1.16}}], "lowest_route_along_[1-10]": {"hops_in_a_repeat": 2, "repeat_A": {"[1-10]": 4.46, "[33-2]": 0.0}, "highest_hop": 4, "migration_barrier_eV": {"r²SCAN": 1.16, "PBEsol": 1.15, "RPBE": 1.09}}, "lowest_route_along_[33-2]": {"hops_in_a_repeat": 4, "repeat_A": {"[1-10]": 2.23, "[33-2]": 7.39}, "highest_hop": 4, "migration_barrier_eV": {"r²SCAN": 1.16, "PBEsol": 1.15, "RPBE": 1.09}}}, {"defect": "the Mo interstitial", "searched": {"PET-MAD": {"starts": 188, "forms": 25, "paths": 1114}, "r²SCAN": {"forms": 7, "paths": 11, "further_tops_looked_at": 27}}, "forms": [{"form": "A", "Mo_atom_farthest_off_a_site": {"height_A": 1.12, "neighbours_A": {"Mo": [2.43, 2.49, 2.6, 2.61, 2.61, 2.69, 2.69, 2.9, 3.05]}, "next_atom_beyond_those_A": 3.27, "Voronoi_volume_A3": 14.9, "from_the_nearest_Mo_site_A": 1.33, "Bader_charge_e": -0.17}, "host_atoms_well_off_their_sites": 3, "over_the_lowest_form_eV": {"r²SCAN": 0.0}}, {"form": "B", "Mo_atom_farthest_off_a_site": {"height_A": 0.77, "neighbours_A": {"Mo": [2.44, 2.51, 2.56, 2.71, 2.71, 2.88, 2.99, 2.99, 3.05, 3.05, 3.12]}, "next_atom_beyond_those_A": 3.87, "Voronoi_volume_A3": 15.8, "from_the_nearest_Mo_site_A": 1.44, "Bader_charge_e": -0.16}, "host_atoms_well_off_their_sites": 4, "over_the_lowest_form_eV": {"r²SCAN": 0.09}}, {"form": "C", "Mo_atom_farthest_off_a_site": {"height_A": 0.98, "neighbours_A": {"Mo": [2.29, 2.53, 2.61, 2.61, 2.65, 2.74, 2.9, 2.9]}, "next_atom_beyond_those_A": 3.17, "Voronoi_volume_A3": 15.2, "from_the_nearest_Mo_site_A": 1.44, "Bader_charge_e": -0.08}, "host_atoms_well_off_their_sites": 2, "over_the_lowest_form_eV": {"r²SCAN": 0.32}}, {"form": "D", "Mo_atom_farthest_off_a_site": {"height_A": 0.19, "neighbours_A": {"Mo": [2.43, 2.57, 2.58, 2.61, 2.67, 2.7, 2.78]}, "next_atom_beyond_those_A": 3.11, "Voronoi_volume_A3": 16.1, "from_the_nearest_Mo_site_A": 1.27, "Bader_charge_e": -0.04}, "host_atoms_well_off_their_sites": 2, "over_the_lowest_form_eV": {"r²SCAN": 0.33}}, {"form": "E", "Mo_atom_farthest_off_a_site": {"height_A": 0.91, "neighbours_A": {"Mo": [2.28, 2.43, 2.65, 2.65, 2.71, 2.77]}, "next_atom_beyond_those_A": 2.95, "Voronoi_volume_A3": 15.4, "from_the_nearest_Mo_site_A": 1.32, "Bader_charge_e": -0.1}, "host_atoms_well_off_their_sites": 2, "over_the_lowest_form_eV": {"r²SCAN": 0.41}}, {"form": "F", "Mo_atom_farthest_off_a_site": {"height_A": 0.04, "neighbours_A": {"Mo": [2.36, 2.45, 2.48, 2.6, 2.6, 2.67, 2.72, 3.05, 3.05]}, "next_atom_beyond_those_A": 3.57, "Voronoi_volume_A3": 14.7, "from_the_nearest_Mo_site_A": 1.83, "Bader_charge_e": -0.27}, "host_atoms_well_off_their_sites": 1, "over_the_lowest_form_eV": {"r²SCAN": 0.87}}, {"form": "G", "Mo_atom_farthest_off_a_site": {"height_A": 0.41, "neighbours_A": {"Mo": [2.37, 2.44, 2.46, 2.6, 2.6, 2.67, 2.74, 3.05, 3.05]}, "next_atom_beyond_those_A": 3.58, "Voronoi_volume_A3": 14.7, "from_the_nearest_Mo_site_A": 1.93, "Bader_charge_e": -0.27}, "host_atoms_well_off_their_sites": 1, "over_the_lowest_form_eV": {"r²SCAN": 0.89}}], "formation_energy_eV": {"r²SCAN": 1.15, "PBEsol": 1.18, "RPBE": 1.11}, "main_hops": [{"hop": 1, "between_forms": ["A", "C"], "atoms_that_move_A": [["Mo", 1.23], ["Mo", 1.06], ["Mo", 1.02]], "Mo_at_the_top": {"height_A": 1.03, "neighbours_A": {"Mo": [2.47, 2.52, 2.74, 2.75, 2.85, 2.97, 2.97, 3.05, 3.05]}, "next_atom_beyond_those_A": 3.24, "Voronoi_volume_A3": 17.0, "Bader_charge_e": -0.08}, "top_over_its_two_ends_eV": {"r²SCAN": [0.55, 0.22]}, "top_over_the_lowest_form_eV": {"r²SCAN": 0.55}}, {"hop": 2, "between_forms": ["D", "F"], "atoms_that_move_A": [["Mo", 1.17], ["Mo", 1.06]], "Mo_at_the_top": {"height_A": 0.67, "neighbours_A": {"Mo": [2.6, 2.67, 2.72, 2.8, 2.87, 2.88, 3.04, 3.08, 3.23, 3.28, 3.3]}, "next_atom_beyond_those_A": 3.37, "Voronoi_volume_A3": 18.5, "Bader_charge_e": 0.15}, "top": "Its higher end, as no barrier was found between the two.", "top_over_its_two_ends_eV": {"r²SCAN": [0.54, 0.0]}, "top_over_the_lowest_form_eV": {"r²SCAN": 0.87}}, {"hop": 3, "between_forms": ["D", "C"], "atoms_that_move_A": [["Mo", 3.42], ["Mo", 1.3], ["Mo", 1.27]], "Mo_at_the_top": {"height_A": 0.16, "neighbours_A": {"Mo": [2.4, 2.42, 2.55, 2.57, 2.59, 2.61, 2.7, 3.02, 3.07]}, "next_atom_beyond_those_A": 3.69, "Voronoi_volume_A3": 14.5, "Bader_charge_e": -0.33}, "top_over_its_two_ends_eV": {"r²SCAN": [0.6, 0.61]}, "top_over_the_lowest_form_eV": {"r²SCAN": 0.93}}, {"hop": 4, "between_forms": ["A", "F"], "atoms_that_move_A": [["Mo", 1.27], ["Mo", 1.18]], "Mo_at_the_top": {"height_A": 1.29, "neighbours_A": {"Mo": [2.37, 2.46, 2.64, 2.76, 2.77, 2.84, 2.85, 2.92, 2.92]}, "next_atom_beyond_those_A": 3.19, "Voronoi_volume_A3": 15.6, "Bader_charge_e": -0.13}, "top_over_its_two_ends_eV": {"r²SCAN": [1.12, 0.25]}, "top_over_the_lowest_form_eV": {"r²SCAN": 1.12}}], "lowest_route_along_[1-10]": {"hops_in_a_repeat": 2, "repeat_A": {"[1-10]": 4.46, "[33-2]": 0.0}, "highest_hop": 2, "migration_barrier_eV": {"r²SCAN": 0.87, "PBEsol": 0.87, "RPBE": 0.81}}, "lowest_route_along_[33-2]": {"hops_in_a_repeat": 4, "repeat_A": {"[1-10]": 6.68, "[33-2]": 7.39}, "highest_hop": 4, "migration_barrier_eV": {"r²SCAN": 1.12, "PBEsol": 1.08, "RPBE": 1.03}}}], "result": {"in the perfect crystal": {"carried_in_r²SCAN_by": "the Mo vacancy", "activation_energy_eV": {"r²SCAN": 4.42, "PBEsol": 4.22, "RPBE": 3.95}}, "along [1-10]": {"carried_in_r²SCAN_by": "the Mo interstitial", "activation_energy_eV": {"r²SCAN": 2.02, "PBEsol": 2.06, "RPBE": 1.92}}, "along [33-2]": {"carried_in_r²SCAN_by": "the Mo interstitial", "activation_energy_eV": {"r²SCAN": 2.27, "PBEsol": 2.27, "RPBE": 2.14}}, "easiest_direction_less_the_perfect_crystal_eV": {"r²SCAN": -2.39, "PBEsol": -2.16, "RPBE": -2.03}, "agreement": "The methods agree on the sign. In r²SCAN, PBEsol and RPBE the activation energy is lower along the boundary. They span 0.36 eV, or 15% of the largest.", "log10_rates": {"about": "The common logarithm of (kT/h) exp(−E/kT), per second, with that activation energy as E. The prefactor is assumed, and entropies and correlation are left out, so it may be off by a few powers of ten.", "at_100_C": {"easiest direction": {"r²SCAN": -14.4, "PBEsol": -14.9, "RPBE": -13.0, "spread": 1.9}, "perfect crystal": {"r²SCAN": -46.8, "PBEsol": -44.1, "RPBE": -40.5, "spread": 6.3}}, "at_400_C": {"easiest direction": {"r²SCAN": -2.0, "PBEsol": -2.3, "RPBE": -1.2, "spread": 1.1}, "perfect crystal": {"r²SCAN": -19.9, "PBEsol": -18.4, "RPBE": -16.4, "spread": 3.5}}}}, "structures": {"of": "the Mo interstitial, at the boundary, relaxed in r²SCAN", "cell_A": [[6.6838, 7.3892, 0.0], [-6.6838, 7.3892, 0.0], [0.0, 0.0, 27.1508]], "boundary_at_z_A": 13.58, "symbols": "Mo Mo Mo Mo Mo Mo Mo Mo Mo Mo Mo Mo Mo Mo Mo Mo Mo Mo Mo Mo Mo Mo Mo Mo Mo Mo Mo Mo Mo Mo Mo Mo Mo Mo Mo Mo Mo Mo Mo Mo Mo Mo Mo Mo Mo Mo Mo Mo Mo Mo Mo Mo Mo Mo Mo Mo Mo Mo Mo Mo Mo Mo Mo Mo Mo Mo Mo Mo Mo Mo Mo Mo Mo Mo Mo Mo Mo Mo Mo Mo Mo Mo Mo Mo Mo Mo Mo Mo Mo Mo Mo Mo Mo Mo Mo Mo Mo Mo Mo Mo Mo Mo Mo Mo Mo Mo Mo Mo Mo Mo Mo Mo Mo Mo Mo Mo Mo Mo Mo Mo Mo Mo Mo Mo Mo Mo Mo Mo Mo Mo Mo Mo Mo Mo Mo Mo Mo Mo Mo Mo Mo Mo Mo Mo Mo Mo Mo Mo Mo Mo Mo Mo Mo Mo Mo Mo Mo Mo Mo Mo Mo Mo Mo Mo Mo Mo Mo Mo Mo", "lowest_form_A": [[-1.11, 7.18, 0.16], [-1.11, 4.39, 0.2], [3.34, 1.75, 0.41], [1.11, 6.43, 1.46], [1.11, 3.72, 1.67], [1.11, 1.04, 25.18], [1.11, 3.63, 25.9], [1.11, 6.36, 26.04], [-3.34, 14.56, 0.16], [-3.34, 11.78, 0.2], [1.11, 9.14, 0.41], [-1.11, 13.82, 1.46], [-1.11, 11.11, 1.67], [-1.11, 8.43, 25.18], [-1.11, 11.02, 25.9], [-1.11, 13.75, 26.04], [1.11, 14.56, 0.16], [1.11, 11.78, 0.2], [5.57, 9.14, 0.41], [3.34, 13.82, 1.46], [3.34, 11.11, 1.67], [3.34, 8.43, 25.18], [3.34, 11.02, 25.9], [3.34, 13.75, 26.04], [1.12, 1.14, 2.27], [-1.12, 5.73, 2.74], [3.34, 3.08, 3.08], [3.34, 0.42, 3.64], [1.11, 5.06, 4.13], [1.11, 2.42, 4.56], [-1.12, 7.11, 5.06], [-1.12, 4.42, 5.53], [3.34, 1.76, 5.97], [1.11, 6.45, 6.46], [1.11, 3.76, 6.95], [1.12, 1.09, 7.41], [-1.13, 5.76, 7.91], [3.34, 3.13, 8.37], [3.34, 0.47, 8.78], [1.09, 5.09, 9.33], [1.1, 2.49, 9.8], [-1.12, 7.13, 10.18], [-1.25, 4.38, 11.0], [3.34, 1.86, 11.16], [0.93, 6.31, 11.56], [1.09, 3.76, 12.33], [1.13, 1.08, 12.44], [3.34, 0.23, 13.71], [3.34, 2.94, 13.83], [-0.99, 5.66, 14.18], [1.1, 0.95, 15.04], [1.12, 3.63, 15.32], [1.12, 6.28, 15.86], [3.34, 1.62, 16.36], [-1.09, 4.31, 16.74], [-1.11, 6.98, 17.27], [1.12, 2.31, 17.76], [1.12, 4.97, 18.2], [3.34, 0.27, 18.69], [3.34, 2.96, 19.16], [-1.11, 5.64, 19.61], [1.11, 0.94, 20.1], [1.12, 3.64, 20.58], [1.12, 6.32, 21.06], [3.34, 1.64, 21.53], [-1.11, 4.3, 22.0], [-1.11, 6.98, 22.45], [1.11, 2.31, 22.96], [1.11, 4.93, 23.4], [3.34, 0.31, 23.84], [3.34, 2.98, 24.48], [-1.11, 5.62, 24.78], [-1.12, 8.53, 2.27], [-3.34, 13.12, 2.74], [1.11, 10.47, 3.08], [1.11, 7.8, 3.64], [-1.11, 12.45, 4.13], [-1.11, 9.81, 4.56], [-3.34, 14.5, 5.05], [-3.34, 11.81, 5.52], [1.11, 9.15, 5.98], [-1.1, 13.84, 6.46], [-1.11, 11.15, 6.95], [-1.12, 8.48, 7.41], [-3.34, 13.14, 7.86], [1.11, 10.48, 8.38], [1.08, 7.8, 8.79], [-1.09, 12.48, 9.33], [-1.1, 9.88, 9.8], [-3.34, 14.5, 10.03], [-3.34, 11.86, 10.87], [1.13, 9.12, 11.16], [-0.93, 13.7, 11.56], [-1.09, 11.15, 12.33], [-1.13, 8.47, 12.45], [1.14, 7.73, 13.7], [1.03, 10.41, 13.87], [-3.34, 12.92, 14.41], [-1.1, 8.34, 15.04], [-1.12, 11.02, 15.32], [-1.12, 13.67, 15.86], [1.12, 9.04, 16.38], [-3.34, 11.66, 16.75], [-3.34, 14.36, 17.28], [-1.11, 9.7, 17.76], [-1.12, 12.36, 18.2], [1.12, 7.66, 18.69], [1.12, 10.36, 19.17], [-3.34, 13.03, 19.62], [-1.11, 8.33, 20.1], [-1.11, 11.03, 20.58], [-1.12, 13.71, 21.06], [1.11, 9.03, 21.54], [-3.34, 11.69, 21.99], [-3.34, 14.37, 22.45], [-1.11, 9.7, 22.96], [-1.11, 12.32, 23.4], [1.11, 7.7, 23.84], [1.11, 10.36, 24.48], [-3.34, 13.01, 24.78], [3.34, 8.53, 2.27], [1.12, 13.12, 2.74], [5.57, 10.47, 3.08], [5.57, 7.8, 3.64], [3.34, 12.45, 4.13], [3.34, 9.81, 4.55], [1.12, 14.5, 5.06], [1.12, 11.81, 5.53], [5.57, 9.15, 5.98], [3.34, 13.84, 6.46], [3.34, 11.14, 6.94], [3.34, 8.49, 7.38], [1.13, 13.14, 7.9], [5.57, 10.48, 8.38], [5.6, 7.8, 8.79], [3.34, 12.47, 9.31], [3.34, 9.83, 9.75], [1.13, 14.52, 10.18], [1.25, 11.77, 11.0], [5.55, 9.12, 11.16], [3.34, 12.18, 13.16], [3.34, 9.68, 12.58], [3.34, 7.08, 12.46], [5.54, 7.73, 13.7], [5.65, 10.41, 13.87], [0.99, 13.06, 14.18], [3.34, 8.4, 15.04], [3.34, 11.03, 15.41], [3.34, 13.66, 15.9], [5.56, 9.04, 16.38], [1.1, 11.7, 16.74], [1.11, 14.36, 17.27], [3.34, 9.71, 17.78], [3.34, 12.37, 18.21], [5.57, 7.66, 18.69], [5.57, 10.36, 19.17], [1.12, 13.03, 19.61], [3.34, 8.34, 20.1], [3.34, 11.03, 20.58], [3.34, 13.71, 21.06], [5.57, 9.03, 21.54], [1.11, 11.69, 22.0], [1.11, 14.37, 22.45], [3.34, 9.7, 22.95], [3.34, 12.32, 23.4], [5.57, 7.7, 23.84], [5.57, 10.36, 24.48], [1.12, 13.01, 24.78], [-3.34, 6.53, 11.43]], "top_of_the_easiest_route_A": [[-1.11, 7.18, 0.16], [-1.11, 4.39, 0.2], [3.34, 1.75, 0.41], [1.11, 6.43, 1.46], [1.11, 3.72, 1.67], [1.11, 1.04, 25.18], [1.11, 3.63, 25.9], [1.11, 6.36, 26.04], [-3.34, 14.56, 0.16], [-3.34, 11.78, 0.2], [1.11, 9.14, 0.41], [-1.11, 13.82, 1.46], [-1.11, 11.11, 1.67], [-1.11, 8.43, 25.18], [-1.11, 11.02, 25.9], [-1.11, 13.75, 26.04], [1.11, 14.56, 0.16], [1.11, 11.78, 0.2], [5.57, 9.14, 0.41], [3.34, 13.82, 1.46], [3.34, 11.11, 1.67], [3.34, 8.43, 25.18], [3.34, 11.02, 25.9], [3.34, 13.75, 26.04], [1.11, 1.13, 2.27], [-1.12, 5.72, 2.74], [3.34, 3.08, 3.07], [3.34, 0.41, 3.64], [1.11, 5.05, 4.13], [1.12, 2.41, 4.55], [-1.11, 7.1, 5.05], [-1.11, 4.41, 5.53], [3.34, 1.74, 5.97], [1.12, 6.44, 6.45], [1.11, 3.74, 6.93], [1.11, 1.04, 7.4], [-1.11, 5.74, 7.89], [3.35, 3.08, 8.35], [3.36, 0.38, 8.81], [1.11, 5.06, 9.28], [1.11, 2.35, 9.68], [-1.1, 7.1, 10.2], [-1.11, 4.41, 10.83], [3.39, 1.73, 11.13], [1.11, 6.48, 11.45], [1.12, 3.39, 11.94], [1.12, 0.88, 12.43], [3.35, 0.32, 13.72], [3.34, 3.06, 13.78], [-1.31, 5.74, 14.25], [1.12, 3.59, 15.44], [1.11, 6.36, 15.96], [3.35, 1.67, 16.36], [-1.13, 4.32, 16.74], [-1.12, 7.01, 17.28], [1.12, 2.33, 17.79], [1.11, 4.99, 18.21], [3.34, 0.3, 18.69], [3.35, 2.99, 19.16], [-1.12, 5.66, 19.61], [1.11, 0.96, 20.09], [1.12, 3.65, 20.58], [1.11, 6.34, 21.06], [3.34, 1.65, 21.54], [-1.12, 4.31, 21.99], [-1.11, 6.99, 22.45], [1.11, 2.32, 22.96], [1.11, 4.94, 23.4], [3.34, 0.31, 23.84], [3.34, 2.98, 24.48], [-1.11, 5.62, 24.78], [-1.11, 8.52, 2.27], [-3.34, 13.11, 2.74], [1.11, 10.47, 3.07], [1.11, 7.8, 3.64], [-1.12, 12.44, 4.13], [-1.11, 9.8, 4.56], [-3.34, 14.48, 5.05], [-3.34, 11.8, 5.52], [1.11, 9.14, 5.97], [-1.12, 13.82, 6.46], [-1.11, 11.14, 6.95], [-1.11, 8.45, 7.41], [-3.34, 13.13, 7.9], [1.12, 10.49, 8.36], [1.12, 7.82, 8.79], [-1.12, 12.48, 9.35], [-1.11, 9.86, 9.77], [-3.36, 14.49, 10.2], [-3.34, 11.8, 10.83], [1.12, 9.23, 11.15], [-1.15, 13.75, 11.61], [-1.14, 11.18, 12.33], [-1.11, 8.47, 12.45], [1.12, 7.8, 13.73], [1.11, 10.44, 13.8], [-5.57, 12.53, 13.53], [-1.11, 8.41, 15.06], [-1.1, 11.06, 15.3], [-1.1, 13.68, 15.88], [1.12, 9.09, 16.39], [-3.33, 11.72, 16.74], [-3.33, 14.4, 17.28], [-1.11, 9.73, 17.77], [-1.1, 12.38, 18.19], [1.11, 7.7, 18.71], [1.12, 10.38, 19.17], [-3.34, 13.05, 19.61], [-1.12, 8.35, 20.1], [-1.11, 11.04, 20.58], [-1.11, 13.73, 21.05], [1.12, 9.04, 21.54], [-3.34, 11.7, 21.99], [-3.34, 14.38, 22.45], [-1.11, 9.71, 22.96], [-1.11, 12.33, 23.4], [1.11, 7.7, 23.85], [1.11, 10.37, 24.49], [-3.34, 13.01, 24.78], [3.34, 8.52, 2.27], [1.11, 13.11, 2.74], [5.57, 10.47, 3.07], [5.57, 7.8, 3.64], [3.34, 12.44, 4.13], [3.34, 9.8, 4.56], [1.11, 14.48, 5.05], [1.11, 11.8, 5.52], [5.57, 9.13, 5.97], [3.35, 13.82, 6.46], [3.34, 11.14, 6.95], [3.34, 8.45, 7.41], [1.11, 13.13, 7.9], [5.56, 10.46, 8.35], [5.55, 7.77, 8.81], [3.35, 12.48, 9.35], [3.34, 9.86, 9.77], [1.11, 14.45, 10.2], [1.12, 11.83, 10.89], [5.52, 9.12, 11.13], [3.38, 13.75, 11.6], [3.36, 11.18, 12.33], [3.34, 8.47, 12.45], [3.54, 5.73, 14.25], [5.57, 10.45, 13.78], [1.11, 13.06, 14.1], [3.34, 8.41, 15.06], [3.33, 11.07, 15.3], [3.32, 13.68, 15.88], [5.57, 9.06, 16.36], [1.12, 11.72, 16.7], [1.11, 14.39, 17.26], [3.34, 9.73, 17.77], [3.33, 12.39, 18.19], [5.57, 7.69, 18.69], [5.57, 10.38, 19.16], [1.11, 13.05, 19.61], [3.34, 8.35, 20.1], [3.34, 11.04, 20.58], [3.34, 13.72, 21.05], [5.57, 9.04, 21.54], [1.11, 11.7, 22.0], [1.11, 14.38, 22.45], [3.34, 9.71, 22.96], [3.34, 12.33, 23.4], [5.57, 7.7, 23.84], [5.57, 10.37, 24.48], [1.12, 13.01, 24.78], [-1.12, 0.32, 13.72], [1.12, 0.97, 15.05]]}, "run_times": ["search for forms and paths on the learned potential PET-MAD, 3 runs (129 to 169 atoms): 23 to 2,632 s each on 16 vCPUs (AMD EPYC).", "r²SCAN relaxations of forms, paths and saddles in the DFT code, 49 runs (167 to 169 atoms): 189 to 8,921 s each on 16 vCPUs (AMD EPYC, Intel Xeon, Intel Xeon 6975P-C).", "search for forms and paths on the learned potential PET-MAD, 37 runs (127 to 169 atoms): 2 to 2,772 s each on 8 vCPUs (AMD EPYC, Intel Xeon).", "r²SCAN single point, with a search for lower electronic states, in the DFT code, 10 runs (127 to 168 atoms): 33 to 50 s each on one H200.", "PBEsol stresses of the perfect crystal, for its lattice, in the DFT code (1 atoms): 5 s on 16 vCPUs (AMD EPYC).", "PBEsol single point, with a search for lower electronic states, in the DFT code, 6 runs (127 to 168 atoms): 21 to 27 s each on one H200.", "RPBE stresses of the perfect crystal, for its lattice, in the DFT code (1 atoms): 4 s on 16 vCPUs (AMD EPYC).", "RPBE single point, with a search for lower electronic states, in the DFT code, 5 runs (127 to 168 atoms): 15 to 29 s each on one H200.", "r²SCAN single point, with a search for lower electronic states, in the DFT code, 12 runs (128 to 169 atoms): 265 to 4,416 s each on 16 vCPUs (AMD EPYC, AMD EPYC 9755, Intel Xeon, Intel Xeon 6975P-C).", "PBEsol single point, with a search for lower electronic states, in the DFT code, 6 runs (129 to 169 atoms): 21 to 24 s each on one H100.", "RPBE single point, with a search for lower electronic states, in the DFT code, 7 runs (127 to 169 atoms): 17 to 26 s each on one H100.", "r²SCAN relaxations of forms, paths and saddles in the DFT code, 24 runs (127 to 129 atoms): 190 to 8,907 s each on 8 vCPUs (AMD EPYC, AMD EPYC 9755, Intel Xeon).", "r²SCAN single point, with a search for lower electronic states, in the DFT code, 4 runs (127 to 129 atoms): 32 to 34 s each on one H100.", "r²SCAN relaxations of forms, paths and saddles in the DFT code, 2 runs (129 atoms): 15 to 31 s each on one H100.", "PBEsol single point, with a search for lower electronic states, in the DFT code (128 atoms): 143 s on 16 vCPUs (AMD EPYC).", "RPBE single point, with a search for lower electronic states, in the DFT code (128 atoms): 108 s on 16 vCPUs (AMD EPYC)."]}